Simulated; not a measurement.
{"material": "Pmc2₁ AlInN₂(010) [wurtzite (10-10)] on R3m MoS₂(0001)", "family": "junctions of semiconductors and insulators", "design": {"substrate": "MoS2 R3m", "film": "AlInN2", "fit": 1}, "method": "One abrupt interface between two stoichiometric slabs in vacuum, at 0 K, with the film strained to the substrate. Indices are on the axes of each space group's standard setting. Each crystal was relaxed beforehand in r²SCAN+rVV10 in VASP. The learned potential PET-MAD ranked its faces and endings, and with D3 chose the arrangement, and but for magnetic metals and some other magnets set the film's thinning and inner displacements and each slab's far face, which DFT holds as they are. r²SCAN+rVV10 in our DFT code (PAW, 480 eV, dipole correction) relaxed up to 6 Å on each side of the interface, and the same atoms of each slab alone, for up to three pairs of endings. The values are those of the pair with the highest work of separation less the cost of its two cuts, which is the potential's less what the bare slabs gain in DFT. Band edges are those of the unstrained bulk crystals in HSE06, plus any spin–orbit shift from r²SCAN in VASP, lined up by the atoms' potentials in each slab's middle, and followed to the interface along any field there.", "check_against_measurements": {"summary": "The valence offsets were compared with published measurements on 103 pairs, whatever face was measured, and the conduction offsets on 40, many of them derived from measured gaps. They were 0.91 and 0.93 eV off (root mean square). Half of the valence offsets were within 0.38 eV, but 19 missed by over 1 eV, and the worst by 3.9 eV. Sorted afterwards, those with a face that is said to be made neutral by a partly filled plane, or with a warning of a field, did no better than predicting no change, and those with a gap of over 6 eV were about 1.2 eV off. The work and the dipole are unchecked. About a fifth of the library was added after this comparison: most of its magnets, ordered alloys and semimetals, every crystal of over 24 atoms, and those with Pr, Nd or a noble gas.", "properties": {"valence offset": {"bar": "missed, with a mean error in a change of 0.92 eV, against a bar of 0.35 and 1.76 for predicting no change", "least_change_taken_as_resolved": "0.95 eV"}, "conduction offset": {"bar": "missed, with a mean error in a change of 0.70 eV, against a bar of 0.35 and 1.42 for predicting no change", "least_change_taken_as_resolved": "0.95 eV"}}}, "known_limit": "Our DFT code often warns that a k-mesh, which is shifted off Γ, lacks the crystal's symmetry. For 107 bulk crystals with that warning, the HSE06 gaps were within 0.1 eV of VASP's. Its effect on the slabs is untested.", "warnings": ["Under this face, AlInN₂'s ordered cell has planes with unlike shares of In and Al, where a random alloy's are alike. So its bare levels and the values belong to this ordering and ending, and needn't be the alloy's.", "AlInN₂ is a small ordered cell, which stands for a crystal whose mixed atoms are usually disordered. Its gap and band edges may differ from a random one's by a few tenths of an eV.", "Nothing tests how far the two crystals would react in time, or whether this interface could be grown. Other faces, endings or oxygen contents can give very different values."], "substrate": {"formula": "MoS2", "space_group": "R3m", "lattice_lengths_A": [3.178, 3.178, 18.608], "face": "(0001)", "cells_in_the_ending": 1, "outer_planes_before_relaxing": "S, Mo at 1.6 Å", "on_the_relaxed_bare_face": "each element's outermost atom lies at a depth of 0.0 Å for S and 1.6 Å for Mo", "hse06_gap_eV": 1.41, "r2scan_rvv10_gap_without_spin_orbit_coupling_eV": 1.02, "spin_orbit_coupling_included": true, "bare_ionisation_energy_eV": 5.74, "bare_electron_affinity_eV": 4.33}, "film": {"formula": "AlInN2", "space_group": "Pmc2_1", "lattice_lengths_A": [3.288, 5.762, 5.368], "face": "(010)", "cells_in_the_ending": 1, "outer_planes_before_relaxing": "InN, AlN at 1.0 Å, AlN at 2.7 Å", "on_the_relaxed_bare_face": "each element's outermost atom lies at a depth of 0.0 Å for N, 0.2 Å for In and 0.8 Å for Al", "note": "The lattice lengths are the unstrained crystal's, and the bare levels the strained film's.", "hse06_gap_eV": 2.51, "r2scan_rvv10_gap_without_spin_orbit_coupling_eV": 1.75, "spin_orbit_coupling_included": true, "bare_ionisation_energy_eV": 6.15, "bare_electron_affinity_eV": 3.63}, "fit": "1 cell of AlInN₂(010) on 2 of MoS₂(0001), with [100] along [1-210], in 17.5 Å² and 56 atoms; the film is strained by +2.5% and −3.4% in the plane and +0.6% along its normal", "values": {"valence_offset_eV": -0.22, "conduction_offset_eV": 0.88, "work_of_separation_J_per_m2": 0.7, "shortest_distance_across_A": 2.76, "interface_dipole_eV": 0.19, "alignment": "straddling (type I), with the lower conduction edge in MoS₂ and the higher valence edge in MoS₂"}, "standard_errors": {}, "definitions": {"valence_offset_eV": "The film's valence edge less the substrate's.", "conduction_offset_eV": "The film's conduction edge less the substrate's.", "work_of_separation_J_per_m2": "The energy to part the interface into two relaxed slabs, with the film still strained.", "shortest_distance_across_A": "The shortest distance between an atom of the substrate and one of the film.", "interface_dipole_eV": "How far joining raises the film's levels against the substrate's, from where a common vacuum level puts them."}, "search": ["the learned potential PET-MAD, with D3's dispersion, relaxed 32 placings, and has a work of separation of 0.74 J/m² for this one", "MoS₂ ends, before relaxing and in one cell of its face, in S, Mo at 1.6 Å", "AlInN₂ ends, before relaxing and in one cell of its face, in InN, AlN at 1.0 Å, AlN at 2.7 Å", "AlInN₂'s indices are on its ordered cell's axes, and its (010) is the (10-10) face of its parent wurtzite"], "other_endings": [], "bonding": "shortest distance across 2.76 Å (In–S, the film's atom first); contacts within 1.17 times their covalent radii and 0.7 Å of both atoms' shortest: In–S 5.7 per nm² at 2.76 Å", "structure": {"cell_A": [[3.178, 0.0, 0.0], [0.0, 5.504, 0.0], [0.0, 0.0, 60.48]], "symbols": "S Mo S S Mo S S Mo S S Mo S S Mo S S Mo S S Mo S S Mo S In N Al N N Al N In In N Al N N Al N In In N Al N N Al N In In N Al N N Al N In", "substrate_atoms": 24, "positions_from_the_learned_potential_A": [[1.59, 0.93, 7.64], [1.59, 2.76, 9.19], [1.59, 0.93, 10.74], [3.18, 0.0, 13.78], [3.18, 1.83, 15.33], [0.0, 0.0, 16.89], [-0.0, 1.83, 19.98], [1.59, 0.92, 21.54], [0.0, 1.83, 23.09], [1.58, 0.9, 26.11], [1.58, 2.76, 27.65], [1.59, 0.92, 29.19], [3.18, 3.68, 7.64], [3.18, 0.01, 9.19], [3.18, 3.68, 10.74], [1.59, 2.75, 13.78], [1.59, 4.59, 15.33], [1.59, 2.75, 16.89], [1.59, 4.59, 19.98], [3.18, 3.67, 21.54], [1.59, 4.59, 23.09], [3.17, 3.67, 26.09], [3.17, 5.48, 27.66], [3.17, 3.65, 29.21], [1.57, 3.02, 52.65], [1.57, 1.0, 52.84], [3.16, 0.48, 52.03], [3.16, 4.09, 51.77], [3.16, 1.36, 50.27], [3.16, 3.24, 50.04], [1.57, 3.82, 49.2], [1.57, 0.51, 49.14], [1.57, 3.24, 47.13], [1.57, 1.05, 47.05], [3.16, 0.49, 46.15], [3.16, 4.09, 45.99], [3.16, 1.34, 44.47], [3.16, 3.24, 44.31], [1.57, 3.8, 43.42], [1.57, 0.49, 43.34], [1.57, 3.24, 41.33], [1.57, 1.05, 41.25], [3.16, 0.49, 40.36], [3.16, 4.09, 40.2], [3.16, 1.34, 38.68], [3.16, 3.24, 38.51], [1.57, 3.8, 37.62], [1.57, 0.49, 37.54], [1.57, 3.26, 35.53], [1.57, 1.07, 35.47], [3.16, 0.5, 34.6], [3.16, 4.11, 34.42], [3.16, 1.35, 32.89], [3.16, 3.26, 32.68], [1.57, 3.79, 31.88], [1.57, 0.36, 31.92]], "relaxed_positions_A": [[1.59, 0.93, 7.64], [1.59, 2.76, 9.19], [1.59, 0.93, 10.74], [3.18, 0.0, 13.78], [3.18, 1.83, 15.33], [0.0, 0.0, 16.89], [0.0, 1.83, 19.98], [1.59, 0.92, 21.54], [0.0, 1.83, 23.09], [1.58, 0.89, 26.15], [1.58, 2.75, 27.67], [1.58, 0.91, 29.24], [3.18, 3.68, 7.64], [3.18, 0.01, 9.19], [3.18, 3.68, 10.74], [1.59, 2.75, 13.78], [1.59, 4.59, 15.33], [1.59, 2.75, 16.89], [1.59, 4.59, 19.98], [3.18, 3.67, 21.54], [1.59, 4.59, 23.09], [3.17, 3.66, 26.11], [3.17, 5.46, 27.7], [3.17, 3.63, 29.25], [1.58, 3.04, 52.67], [1.58, 1.01, 52.86], [3.17, 0.49, 52.05], [3.16, 4.1, 51.79], [3.16, 1.37, 50.29], [3.16, 3.26, 50.06], [1.58, 3.83, 49.21], [1.58, 0.52, 49.16], [1.57, 3.26, 47.14], [1.57, 1.06, 47.07], [3.16, 0.5, 46.17], [3.16, 4.11, 46.01], [3.16, 1.35, 44.49], [3.16, 3.26, 44.33], [1.57, 3.82, 43.43], [1.57, 0.51, 43.36], [1.57, 3.26, 41.35], [1.57, 1.06, 41.27], [3.16, 0.5, 40.38], [3.16, 4.11, 40.21], [3.16, 1.35, 38.7], [3.16, 3.26, 38.53], [1.57, 3.82, 37.64], [1.57, 0.51, 37.56], [1.57, 3.27, 35.54], [1.57, 1.08, 35.48], [3.16, 0.51, 34.62], [3.16, 4.13, 34.42], [3.16, 1.37, 32.9], [3.16, 3.27, 32.68], [1.57, 3.8, 31.87], [1.57, 0.37, 31.94]], "largest_force_eV_per_A": 0.019}, "run_times": ["structure search with the learned potential PET-MAD and D3 (56 atoms): 178 s on 16 vCPUs (AMD EPYC).", "r²SCAN+rVV10 potentials and edges of a bulk crystal in our DFT code, 2 runs (3 to 8 atoms): 5 to 9 s each on 16 vCPUs (AMD EPYC).", "HSE06 band edges of a bulk crystal in our DFT code, 2 runs (3 to 8 atoms): 9 to 17 s each on 16 vCPUs (AMD EPYC).", "r²SCAN+rVV10 relaxation of a slab in our DFT code, 3 runs (24 to 56 atoms): 24 to 149 s each on 16 vCPUs (AMD EPYC).", "r²SCAN+rVV10 single point of a slab in our DFT code, 3 runs (24 to 56 atoms): 11 to 71 s each on 16 vCPUs (AMD EPYC, Intel Xeon)."]}